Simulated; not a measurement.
{"subject": "The ideal tensile strength of the Σ5 (310)[001] symmetric tilt boundary of Cu (fcc), with Si in place of Cu", "series": ["Tensile strength of the Σ5 (310)[001] symmetric tilt boundary of Cu (fcc) with guests, at 4.9 atoms per nm²", "Tensile strength of grain boundaries of Cu (fcc) with Si"], "method": "Plane-wave PAW DFT in VASP 6.6.1 (our patched build, which its runs name), at 0 K, without vibrations or spin–orbit coupling. A periodic bicrystal is stretched along its boundaries' normal, with its width held at the bulk's and no shear strain, and its atoms are relaxed at each step. The strength is the highest normal stress on that path. r²SCAN, PBEsol and RPBE each have a path of their own, on their own lattice and with their own random shaking. The cell is too small for a crack or a dislocation to start locally, so this is an ideal strength, far above a real one. The cell has 40 sites, is 3.6 Å across at its narrowest, and has two equivalent boundaries about 12 Å apart. Their starting form was proposed by a search on potentials, relaxed by DFT in our DFT code, and scaled to VASP's lattice. Strains count from that clean cell's height. Each boundary has one Si atom for every 0.20 nm², started at the site that was lowest for it in a wider cell, though another may be lower at this coverage. Whether so much would gather there isn't tested. A large guest's path starts compressed, and that of a small one on a site may start stretched. The clean boundary is pulled in the same cell, which may be wider than its smallest repeat, and so weaker. The steps are of 3% strain, until the stress has fallen by a fifth, or for three steps after its highest. A bicrystal goes on past such a fall while it has slid more than it has opened, and for up to six steps after its highest while its stress is rising again. Two more, of 1.5% and 0.75%, then start from the highest point so far, and from any earlier peak that it fell a fifth from. Each step's start is shaken by 0.02 Å, and relaxed without symmetry, by an optimiser of ours, to 0.008 eV/Å, or until its stress is 30% under the highest. So a stress that is marked as not fully relaxed shows only where we stopped, and might have fallen to nothing. No test for saddles follows, and the highest point usually lies slightly past an instability. The datasets are Cu and Si, the cutoff is 450 eV, and the Gaussian smearing is 0.15 eV. The bicrystal's mesh is 8×5×1. Stresses are corrected for the basis's own (Pulay) stress, which was found from the bulk's energies, and is +0.9 GPa in r²SCAN. The k-points that are listed for the lattice's runs are counted before the crystal's symmetry reduced them. The paths have no spin.", "known_errors": "In our tests, other shaking and a finer k-mesh changed 15 strengths of six boundaries by a median 2%, but one by over 10% (Cu with Bi), and moved Cu's stresses before the peak by up to 9% of its strength, and Al's by about 5%. Merely rerunning an Ir boundary that rearranges changed its strength by up to 12%. Doubling the cell's narrow side lowered the strength of Mo's Σ5 (310) by 11%, and made the Σ3 (111) of Mo and W give way sooner too, but didn't change that of NiAl's Σ5 (310). A second code, our DFT code, with the unstretched cell's height and shear relaxed, gave seven r²SCAN strengths from 5% lower to 0.5% higher. ", "lab_check": "This sort passed its lab check, of the sign of a guest's effect in metals, but with no margin. By the median of two or three boundaries, r²SCAN had the right sign for 36 of 37 pairs of guest and metal that mechanical tests find embrittled, and for 4 of 6 that they find strengthened. Three of those six changes are within 2% of zero, and it wrongly has Th weaken Ir by about 30%. Two more pairs had too few values. Most of the measurements are loose, and the strengths' sizes are unchecked.", "the_clean_boundary": {"strain_percent_and_stress_GPa": {"r²SCAN": [[0.0, 1.0], [3.0, 5.9], [6.0, 10.0], [9.0, 12.5], [12.0, 15.1], [15.0, 17.3], [15.75, 17.5], [16.5, 10.7, "not fully relaxed"], [18.0, 11.9, "not fully relaxed"], [21.0, 11.5, "not fully relaxed"], [24.0, 10.8, "not fully relaxed"]], "PBEsol": [[0.0, 0.9], [3.0, 6.2], [6.0, 10.4], [9.0, 13.7], [12.0, 16.0], [15.0, 18.0], [16.5, 18.6], [17.25, 11.4, "not fully relaxed"], [18.0, 12.5, "not fully relaxed"]], "RPBE": [[0.0, 0.6], [3.0, 4.5], [6.0, 7.5], [9.0, 9.6], [12.0, 11.4], [15.0, 12.7], [15.75, 12.6], [16.5, 8.4, "not fully relaxed"], [18.0, 8.3, "not fully relaxed"]]}, "strength_GPa": {"r²SCAN": 17.5, "PBEsol": 18.6, "RPBE": 12.7}, "r²SCAN_at_the_highest_stress": {"mean_sideways_stress_GPa": 12.2, "shear_stress_on_the_plane_GPa": 0.0}, "r²SCAN_structures": {"most_stretched_bond": {"atoms": "Cu–Cu", "length_A": {"at_0_percent": 2.89, "at_the_highest_stress": 4.15}, "its_nearer_atom_from_a_boundary_A": 0.0}, "roomiest_hole": {"at_0_percent": {"radius_to_the_nearest_nucleus_A": 2.0, "that_atom's_first_distance_from_a_boundary_A": 2}, "at_the_highest_stress": {"radius_to_the_nearest_nucleus_A": 2.2, "that_atom's_first_distance_from_a_boundary_A": 1}, "at_24_percent_not_fully_relaxed": {"radius_to_the_nearest_nucleus_A": 3.0, "that_atom's_first_distance_from_a_boundary_A": 2}}, "largest_sideways_slip_between_neighbours_A": {"at_the_highest_stress": 0.2, "at_24_percent_not_fully_relaxed": 2.2}}}, "the_boundary_with_Si": {"strain_percent_and_stress_GPa": {"r²SCAN": [[0.0, 0.1], [3.0, 5.6], [6.0, 10.2], [9.0, 13.7], [12.0, 15.0], [12.75, 14.4], [13.5, 10.5, "not fully relaxed"], [15.0, 10.4, "not fully relaxed"]], "PBEsol": [[0.0, 0.0], [3.0, 5.7], [6.0, 10.5], [9.0, 14.2], [12.0, 16.9], [13.5, 17.9], [14.25, 18.4], [15.0, 11.1, "not fully relaxed"]], "RPBE": [[0.0, 0.3], [3.0, 4.6], [6.0, 8.1], [9.0, 10.8], [12.0, 12.7], [12.75, 13.1], [13.5, 8.1, "not fully relaxed"], [15.0, 8.7, "not fully relaxed"]]}, "strength_GPa": {"r²SCAN": 15.0, "PBEsol": 18.4, "RPBE": 13.1}, "r²SCAN_at_the_highest_stress": {"mean_sideways_stress_GPa": 10.1, "shear_stress_on_the_plane_GPa": 0.6}, "r²SCAN_structures": {"most_stretched_bond": {"atoms": "Cu–Cu", "length_A": {"at_0_percent": 2.91, "at_the_highest_stress": 4.18}, "its_nearer_atom_from_a_boundary_A": 0.0}, "roomiest_hole": {"at_0_percent": {"radius_to_the_nearest_nucleus_A": 2.0, "that_atom's_first_distance_from_a_boundary_A": 2}, "at_the_highest_stress": {"radius_to_the_nearest_nucleus_A": 2.2, "that_atom's_first_distance_from_a_boundary_A": 1}, "at_15_percent_not_fully_relaxed": {"radius_to_the_nearest_nucleus_A": 2.8, "that_atom's_first_distance_from_a_boundary_A": 2}}, "largest_sideways_slip_between_neighbours_A": {"at_the_highest_stress": 0.7, "at_15_percent_not_fully_relaxed": 1.8}}}, "result": {"strength_GPa": {"r²SCAN": 15.0, "PBEsol": 18.4, "RPBE": 13.1}, "change_from_the_clean_boundary_percent": {"r²SCAN": -14.2, "PBEsol": -0.9, "RPBE": 2.7}, "agreement": "The methods span 29% of the highest strength. In r²SCAN it's weaker than the clean boundary. In PBEsol and RPBE it's within 10% of the clean boundary, which is too close to tell."}, "structure": {"about": "The bicrystal at its highest stress, relaxed in r²SCAN, in Cartesian Å. Its boundaries began near 0.5 and 0.0 of its height.", "cell": [[3.583, 0.0, 0.0], [0.0, 5.665, 0.0], [0.0, 0.0, 26.112]], "atoms": ["Cu 2.70 5.03 -0.60", "Cu 0.89 2.81 1.43", "Cu 2.68 0.97 1.77", "Cu 0.89 5.06 2.69", "Cu 2.68 3.38 3.24", "Cu 0.89 1.72 3.80", "Cu 2.68 0.06 4.46", "Cu 0.89 4.03 5.09", "Cu 2.68 2.35 5.73", "Cu 0.89 0.68 6.32", "Cu 2.68 4.68 6.95", "Cu 0.89 3.00 7.57", "Cu 2.69 1.32 8.22", "Cu 0.89 5.32 8.82", "Cu 2.69 3.65 9.43", "Cu 0.90 1.96 10.05", "Cu 2.69 0.30 10.75", "Cu 0.90 4.29 11.32", "Cu 2.69 2.59 11.84", "Cu 0.90 0.87 12.94", "Cu 2.70 2.71 14.34", "Cu 0.91 4.48 14.82", "Cu 2.70 0.47 15.43", "Cu 0.91 2.16 16.14", "Cu 2.70 3.86 16.73", "Cu 0.91 5.54 17.34", "Cu 2.70 1.57 17.96", "Cu 0.91 3.27 18.61", "Cu 2.70 4.97 19.21", "Cu 0.91 0.99 19.83", "Cu 2.70 2.69 20.45", "Cu 0.91 4.38 21.09", "Cu 2.70 0.40 21.69", "Cu 0.91 2.10 22.30", "Cu 2.70 3.80 22.95", "Cu 0.91 5.47 23.61", "Cu 2.70 1.53 24.13", "Cu 0.91 3.19 24.83", "Si 2.69 4.83 13.07", "Si 0.91 0.97 -0.13"]}, "run_times": ["r²SCAN stresses of the perfect crystal, for its lattice, in VASP (1 atoms): 138 s on 16 vCPUs (AMD EPYC).", "PBEsol stresses of the perfect crystal, for its lattice, in VASP (1 atoms): 50 s on 16 vCPUs (AMD EPYC).", "RPBE stresses of the perfect crystal, for its lattice, in VASP (1 atoms): 86 s on 16 vCPUs (AMD EPYC).", "r²SCAN relaxation in VASP, 19 runs (40 atoms): 963 to 12,313 s each on 32 vCPUs (AMD EPYC, Intel Xeon).", "PBEsol relaxation in VASP, 17 runs (40 atoms): 345 to 6,182 s each on 32 vCPUs (AMD EPYC, Intel Xeon).", "RPBE relaxation in VASP, 17 runs (40 atoms): 481 to 4,844 s each on 32 vCPUs (AMD EPYC, Intel Xeon)."]}